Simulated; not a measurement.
{"property": "local vibrational modes of a defect", "host": "β-Si₃N₄", "formula": "Si3N4", "defect": "Hf on a site of Si paired with an interstitial O", "symbol": "Hf_Si–O_i", "charge": "-2", "space_group_of_the_host": "P6_3/m", "series": ["Local modes of an interstitial O paired with another defect, in β-Si₃N₄", "Local modes of Hf_Si–O_i in β-Si₃N₄, by charge", "Local modes of Hf_Si–O_i(-2) across hosts"], "method": "Every value is calculated by DFT, and not measured, in the plane-wave PAW program VASP 6.6.1, and is in the meta-GGA r²SCAN unless it's under another method's name. The cell has 84 sites, on the lattice of r²SCAN in our DFT code, with one mean-value k-point, a cutoff of 500 eV and the PAW files Hf_sv_GW, N_GW_new, O_GW_new and Si. Its charge has a uniform background, and its forces no correction for that. Each run began with a rough one in PBEsol, from neutral atoms, whose mismatch in charge can set off a BRMIX warning there. The form and spin that it starts from were the lowest at this charge in HSE06, in a search of many sites, shapes and spins in our DFT code, on an earlier build, in which this charge is stable for some Fermi levels. That leaves out states whose carrier spreads into the host's bands. Such a search misses a lower form in about 4% of cases. r²SCAN relaxed that start, and moved the light atom (O#1) by ±0.02 Å along three axes. The other force constants began as the perfect supercell's in r²SCAN, with guessed springs for new bonds. Those that a local mode needs were then calculated, by further moves along it, until at least 95% of it lay along calculated moves. That analysis is by our own code. To compare methods, the screened hybrid HSE06 and the GGAs PBEsol and RPBE were each set to relax the defect in that cell, and to move one light atom there along its stiffest axis. All keep that one lattice. Each method's own would change its values. There is no dispersion term, spin–orbit coupling, temperature or zero-point expansion of the lattice.", "lab_check": "For modes of heavier atoms, r²SCAN passed a check against 45 measured lines in semiconductors, with none in an oxide. It found no mode for one. Its harmonic values of the rest were 2.0% off on average and 9% at worst, and its changes between defects in one host were 8% off, with the right sign in 269 of the 270 that were over 3%. HSE06 was about 2% off, and PBEsol and RPBE 3 to 4% too low. Over both H and heavier atoms, 45 isotope shifts were 4.6% off. Most of the measured lines were read in abstracts, reviews and tables, and no mode in a gap of the host's bands was among them.", "known_error": "In 95 defects in oxides, nitrides and other crystals with wide gaps, a cell of about twice this size changed local modes by 0.5% on average and 2.6% at most, but for one that relaxed otherwise. A 2×2×2 k-mesh changed those of about 120 defects by 0.2% on average and 3% at most. Harder PAW files at 950 eV changed 115 defects' modes by 0.5% on average and 7% at most. Moving every atom changed three defects' by at most 0.2%. A mode near a band's edge can count as local in one cell and not in another, and one can be missed if it's weakly localised, above all in a gap, or if it lies mostly on a displaced neighbour. Under 1,000 cm⁻¹ HSE06's values, which come from its forces, are now and then rough. ", "definitions": "A local mode here lies outside the perfect crystal's phonon bands (over 1% above their top, or in a gap and 2.5% clear of them), and has at least 30% of its kinetic energy on the light atoms and their neighbours. The defect's other atoms may have modes of their own, which are given apart, and only where they were calculated and lie over 2% above the bands. The point group is that of the atoms within about 3 Å of the defect, to 0.05 Å. Modes that it makes degenerate are given as one, at their mean, since the cell's shape and its k-points can split them, and can lower the point group too. Wavenumbers are harmonic unless they're called anharmonic, and are for each element's commonest isotope. Whether a mode shows in infrared absorption or Raman scattering isn't calculated. A light atom's force constants and own wavenumbers are with every other atom held, along its three principal axes, and aren't lines of a spectrum. Its quartiles are those of the wavenumbers among which its kinetic energy along that axis is shared once all atoms move. Inside the host's bands these are rough, since they rest mostly on the perfect crystal's force constants, and are no sharp lines. A small v is a vacancy.", "structure_in_r²SCAN": {"shape": "One Si lies between the sites, with 1 O at 1.62 Å and 3 N at 1.73 to 1.75 Å. One Hf lies 0.46 Å from a 4-fold site of Si, with 4 N at 2.00 to 2.18 Å and 1 O at 2.06 Å. One O lies between the sites, with 1 Si at 1.62 Å and 1 Hf at 2.06 Å. A 4-fold site of Si is empty, 1.01 Å from the Si, 4.30 Å from the Hf and 2.63 Å from the O.", "point_group": "C1, but within 0.15 Å of Cs", "atoms_Å": {"O#1": "0.000 0.000 0.000", "Si#2": "-1.409 -0.807 -0.008", "Hf#3": "1.953 -0.651 -0.002"}, "largest_force_left_eV/Å": 0.005}, "electrons_in_r²SCAN": {"net_spin_μB": 0, "least_gap_within_one_spin_at_the_k_point_eV": 4.04, "energies_of_other_net_spins_above_it_unrelaxed_eV": {"2 μB": 4.46}}, "top_of_the_host's_phonon_bands_in_r²SCAN": "1121 cm⁻¹, from the force constants of a perfect cell of 168 sites. Those lack the long-range field of the longest longitudinal optical waves, which may lie higher, or in a gap. Without that field a gap among the optical bands can also close, and a mode in it then isn't listed.", "local_modes": "In r²SCAN none was found about O#1, whose motion is shared among the host's own modes, or only weakly localised.", "light_atoms_in_r²SCAN": [{"atom": "O#1", "neighbours_Å": {"Si#2": 1.623, "Hf#3": 2.058}, "angle_between_them_°": 132, "principal_axes": [{"axis": "-0.94 -0.35 0.00", "force_constant_eV/Å²": 39.8, "own_wavenumber_cm⁻¹": 823, "quartiles_cm⁻¹": [700, 910, 920]}, {"axis": "-0.35 0.94 0.01", "force_constant_eV/Å²": 13.7, "own_wavenumber_cm⁻¹": 482, "quartiles_cm⁻¹": [320, 470, 580]}, {"axis": "0.00 -0.01 1.00", "force_constant_eV/Å²": 4.48, "own_wavenumber_cm⁻¹": 276, "quartiles_cm⁻¹": [120, 160, 380]}]}], "own_wavenumber_of_O#1_along_its_stiffest_axis": {"by_method_cm⁻¹": {"r²SCAN": 823, "HSE06": 828, "PBEsol": 782, "RPBE": 786}, "methods'_range_as_%_of_their_mean": 5.7}, "bonds_by_method_Å": {"O#1–Si#2": {"r²SCAN": 1.623, "HSE06": 1.621, "PBEsol": 1.651, "RPBE": 1.648}}, "host_crystal": {"primitive_cell_Å": ["0.0000 0.0000 -2.9061", "3.8027 -6.5865 0.0000", "-7.6055 0.0000 0.0000"], "supercell_matrices": {"84 sites": [[2, 1, 0], [2, -1, -1], [-2, 0, -1]]}}, "run_times": ["r²SCAN relaxation, force constants and local modes, in VASP, in the small cell (85 atoms): 1,027 s on 16 vCPUs (AMD EPYC).", "HSE06 relaxation and displacements, in VASP, in the small cell (85 atoms): 998 s on 16 vCPUs (AMD EPYC).", "PBEsol relaxation and displacements, in VASP, in the small cell (85 atoms): 453 s on 16 vCPUs (AMD EPYC).", "RPBE relaxation and displacements, in VASP, in the small cell (85 atoms): 367 s on 16 vCPUs (AMD EPYC).", "r²SCAN single point at another spin, in VASP, in the small cell (85 atoms): 161 s on 16 vCPUs (AMD EPYC)."]}